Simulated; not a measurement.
{"formula": "CsTiAt3", "space_group": "P6_3/mmc", "property": "magnetic ordering temperature, exchange couplings and magnons", "method": {"name": "r²SCAN linear response, with a classical Monte Carlo", "program": "The DFT code and UppASD 6.0.2", "known_error": "On insulators it came within a fifth of the measured ordering temperature for 10 of 16 in our first test, but within a quarter for only 3 of 11 in a second, where it gave 0.5 to 5 times the measured one."}, "notes": ["These values belong to the calculated collinear order, which may well not be the real one, and another order would have others.", "The spins are turned slightly, with all the electrons free to relax, and the energy is mapped on E = −Σ J e·e over pairs of unit vectors, so a positive J favours parallel spins.", "The response is on a k-mesh of 32 points, with 212 empty bands and a smearing of 0.05 eV.", "The model leaves out anisotropy, which can hold a collinear order against a small gain.", "The Curie–Weiss temperature is much rougher than an ordering temperature, and can have the wrong sign where couplings compete.", "A coupling's neighbours are the number of such pairs that an atom of its first site has, on average.", "With the same couplings, quantum spins S would have mean-field and Curie–Weiss temperatures (S + 1)/S times as large as these classical ones.", "The values leave out spin–orbit coupling.", "The remaining notes are on the crystal's structure and ground state.", "Nearly all the compounds of At from which the hull is built are copies of like elements' compounds, so a missing competing phase is likelier than usual.", "Spin–orbit coupling, left out unless a result names it, is strong in At. In our r²SCAN tests it raised four astatides' formation energies by 0.2 eV per At atom, lowered KAtF₄'s by as much, and narrowed the astatides' gaps by up to 0.9 eV.", "Without a U, the gap in r²SCAN+rVV10 of a compound with moments on an open d shell can be several times too narrow.", "r²SCAN+rVV10 can choose the wrong magnetic order, or give one to a crystal that really has none."], "caution": "Some of these results are doubtful; see the notes after them.", "structure": {"cell": {"a": 8.389, "c": 6.884}, "sites": [["Cs", "2c", "1/3", "2/3", 0.25], ["Ti", "2a", 0, 0, 0], ["At", "6h", 0.8314, 0.6628, 0.25]], "relaxed_in": "r²SCAN+rVV10", "starting_structure": "a guess, made by putting other elements into another crystal's structure, with its cell estimated from like compounds, by learned potentials and a fit to DFT's volumes"}, "values": {"neel_temperature_K": null, "mean_field_temperature_K": 373, "curie_weiss_temperature_K": -314, "model_keeps_the_order": false, "magnon_bandwidth_meV": null, "mean_spins_with_what_they_induce_μB": {"Ti": 1.86}, "chief_couplings": [{"pair": "Ti–Ti", "distance_Å": 3.44, "neighbours": 2, "spins": "opposed", "J_meV": -44.0}, {"pair": "Ti–Ti", "distance_Å": 6.88, "neighbours": 2, "spins": "parallel", "J_meV": 3.7}, {"pair": "Ti–Ti", "distance_Å": 8.39, "neighbours": 2, "spins": "parallel", "J_meV": -0.21}, {"pair": "Ti–Ti", "distance_Å": 8.39, "neighbours": 4, "spins": "opposed", "J_meV": -0.09}]}, "ground_state": {"method": "r²SCAN+rVV10", "program": "dft", "energy_above_hull_meV_per_atom": 0, "magnetic_order": "antiferromagnetic"}, "notes_on_the_results": {"notes": ["In this calculation it is an insulator.", "All of one atom's couplings add up to: Ti +95.8 meV. In such a sum each counts as positive where it favours this order. The model fades them out between 7 and 14 Å, and each sum is of the faded ones, though the chief couplings are given whole. In the model, parallel spins lie 89 meV per spin above this order, with the structure held.", "Cooled in UppASD, the model ends in a spiral or canted state, 0.11 meV per spin below this order. That gain is 0.2% of the cooled state's energy. In that state the Ti–Ti pairs at 8.39 Å that are parallel in this order have a mean cosine of −0.50, and the Ti–Ti pairs at 9.07 Å that are opposed in this order have a mean cosine of +0.50.", "In a classical Monte Carlo (UppASD) the cooled state orders at 42 K, against 373 K in mean field. Since that state isn't the collinear order that was calculated, only the mean-field figure, which is nearly the same for both, is given as a value. Its couplings of over a twentieth of the strongest join the spins only into chains. The Monte Carlo's figure then rests on what little holds the order together, and on the shape of the sample that was simulated, so it isn't given as a value. Whether and where the real crystal orders would also depend on quantum fluctuations and on the anisotropy, which is left out.", "The remaining notes are on the crystal's structure and ground state.", "A non-collinear magnetic order, of which none was calculated, is likely to be lower.", "In its magnetic order, a distortion shifts atoms by up to 0.02 Å, which is averaged out in the structure that is given.", "The ground state's band edges weren't searched for again with spin–orbit coupling, so its gap with that may be too wide."]}, "run_times": {"this_property": ["r²SCAN single point (20 atoms, 16 k-points, spin-polarised, light settings): 1.8 min on 4 vCPUs (Intel Xeon).", "r²SCAN single point with exchange couplings (20 atoms, 32 k-points, spin-polarised): 21 min on 16 vCPUs (Intel Xeon).", "UppASD, classical Heisenberg Monte Carlo temperature scan with the model's ground state (4 spins and 100 couplings per cell, supercells of some thousands of spins): 39 s on 16 vCPUs (AMD EPYC).", "Together these used 5.8 vCPU-hours."]}}